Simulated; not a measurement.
{"reaction": "RuOF4 + CH3 → RuOF3 + CH3F", "what": "Abstraction in the gas: CH3 takes F from Ru.", "about": "One reaction of two uncharged molecules in the gas. The first is a precursor for atomic layer or chemical vapour deposition, a fragment of one or the product of its earlier exchanges, and the other a co-reactant, etchant, by-product or radical that it may meet. Such reactions run where doses overlap, and are only analogues of those on a surface. The reaction was listed by rule, so the same pair may react faster in another way, and its molecules may never have been made. Each is taken as a monomer, though some, such as BH3 and many of Al's, dimerise. Formulas show which atoms are joined, and no multiple bonds.", "method": {"program": "PySCF 2.15.1, in Gaussian basis sets with density fitting. Elements beyond Kr have scalar-relativistic core potentials, and lighter ones no relativity.", "search": "The learned potential OrbMol-v2 searched each molecule's shapes, conformers and spins. It sought the path from random guesses with the bonds half made, and by drawing the free molecules together, and followed each saddle down on both sides. Isomers of one complex are taken to interconvert freely.", "structures": "The lowest few forms of each molecule and the lowest path's saddles were relaxed in ωB97X-D3(BJ), in def2-TZVP with def2-SVP on C and H. So were that path's intermediates, and the reactants' complex and the deepest one where the potential binds them by over 34 kJ/mol, in one whole spin. That functional also gave the harmonic vibrations (by finite differences), the dipoles, the Mayer bond orders and the Hirshfeld charges, whose free atoms are spherical, spin-restricted Hartree–Fock ones.", "energies": "Single points on those structures in def2-TZVPD, with no counterpoise correction. ωB97M-V is the main method, and each molecule has the spin that is lowest in it. Open shells are unrestricted, and so is a singlet saddle, pair's complex or molecule with a partly filled d shell, where ωB97X-D3(BJ) finds that lower. Those states were tested for stability only in that functional, from which the others start. The d⁰ molecules of Cr, Ru and Os were tested too, unless a doubt says otherwise, but are taken as open shells only where all four functionals prefer that by 8 kJ/mol or more, since exact exchange favours it. Other singlet molecules are restricted and untested. r²SCAN has no exact exchange, and usually puts barriers too low. Spin–orbit coupling is left out, but for the levels of free O, OH and halogen atoms, which are from separate first-order PBE0 runs in our DFT code.", "CCSD(T)": "On restricted Hartree–Fock orbitals with a frozen core, in def2-TZVPP, plus MP2's change on going to def2-QZVPP. It isn't extrapolated to a complete basis. Transition metals' outer s and p shells, and the d shells of Ga to Br and In to I, are correlated in these valence bases with no counterpoise correction, which overbinds their saddles and complexes (by up to 26 kJ/mol, or 39%, in a few tests in MP2).", "thermal_terms": "Ideal gases at 1 bar, of rigid rotors with unscaled harmonic vibrations, each in one conformer. The entropy of modes under about 100 cm⁻¹ is damped by Grimme's formula. All the methods share these terms."}, "known_errors": ["Against measurements on small molecules, ωB97M-V missed three of our five marks. Its reaction enthalpies are off by 7 kJ/mol on average (8%) in 27 cases with no transition metal, which passed, and by 20 (24%) in 14 with one, which missed. Its 16 rates of abstraction are off threefold on average, which passed. Its 12 other rates are off twentyfold, and their changes between like cases by 106%, which missed. The worst are its only two of transition metals: Ti(NMe2)4 with NH3 is ten million times too slow, for no known reason, and Fe(CO)4 with H2, which changes spin, 20,000 times too fast. Its 20 activation energies are off by 7 kJ/mol (42%), which missed. In that order CCSD(T), which lacks that Ti case, is off by 6%, 16%, elevenfold, eightfold and 21%. Four more cases have no calculated rate. Nearly all the rates are of silanes and germanes, and none is of Mo, W, Ru, Rh or Ir, nor of an exchange between centres, a silylation, an addition to an oxo or a transfer of O.", "In 47 random cases with a rate, most of them small, a separate search from other random starts gave one over ten times higher in 1 (2%), by 300,000 times, and over ten times lower in 2.", "DFT refines only the potential's lowest saddle for a stage, unless that fails. "], "molecules": {"RuOF4": {"spin": "singlet", "other_spins_over_it_kJ_mol": {"triplet": {"ωB97M-V": 39.7, "PW6B95-D3(BJ)": 29.9, "PBE0-D3(BJ)": 22.1, "r²SCAN-D4": 12.0}}, "reacting_bonds": ["Ru–F 1.83 Å, order 0.83"], "charges_e": ["Ru +1.00"], "dipole_D": 2.36, "symmetry_number": 4}, "CH3": {"spin": "doublet", "dipole_D": 0.0, "symmetry_number": 6}, "RuOF3": {"spin": "doublet", "charges_e": ["Ru +0.94"], "dipole_D": 2.5, "symmetry_number": 1}, "CH3F": {"spin": "singlet", "reacting_bonds": ["C–F 1.39 Å, order 0.86"], "charges_e": ["C -0.01"], "dipole_D": 1.96, "symmetry_number": 3}}, "reaction_enthalpy_at_298_K_kJ_mol": {"ωB97M-V": -195.4, "PW6B95-D3(BJ)": -189.9, "PBE0-D3(BJ)": -177.6, "r²SCAN-D4": -117.5, "CCSD(T)": -168.0, "range": "77.9 kJ/mol, 46% of their mean size", "signs": "agree"}, "of_which_zero_point_kJ_mol": 14.4, "reaction_entropy_at_298_K_J_mol_K": 40.1, "ωB97M-V_reaction_free_energy_at_1_bar_kJ_mol": {"100 °C": -210.1, "200 °C": -213.4, "300 °C": -216.3, "400 °C": -219.0}, "paths": [{"whole_spin": "doublet", "tries": 80, "path": "The lowest found, which DFT didn't confirm whole, so it has no rate. A lower one may exist.", "stages": [{"no_saddle_in_DFT": "On the potential the free reactants can fall together into the products' complex with no barrier. ωB97X-D3(BJ) single points at 15 places on that approach, from +1 to -275 kJ/mol over those molecules in their lowest spins, rise by 27 kJ/mol, so there may be a barrier of up to about that, but a search from their top found no saddle of this reaction."}], "lowest_complexes_found": [{"what": "the products' complex", "enthalpy_over_the_free_reactants_at_298_K_kJ_mol": {"ωB97M-V": -252.1, "PW6B95-D3(BJ)": -241.8, "PBE0-D3(BJ)": -225.7, "r²SCAN-D4": -174.1, "range": "78.0 kJ/mol, 35% of their mean size", "signs": "agree"}, "entropy_at_298_K_J_mol_K": -109.3, "parting": ["Ru–F 2.26 Å, order 0.20"], "forming": ["C–F 1.43 Å, order 0.74"], "charge_on_the_first_reactants_atoms_e": -0.24, "spin_on_them": 1.0}, {"what": "the reactants' complex", "enthalpy_over_the_free_reactants_at_298_K_kJ_mol": {"ωB97M-V": -11.9, "PW6B95-D3(BJ)": -15.7, "PBE0-D3(BJ)": -12.3, "r²SCAN-D4": -15.3, "range": "3.8 kJ/mol, 28% of their mean size", "signs": "agree"}, "entropy_at_298_K_J_mol_K": -106.4, "parting": ["Ru–F 1.84 Å, order 0.83"], "forming": ["C–F 2.88 Å, order 0.00"], "other_bonds_between_the_two": ["Ru–C 2.86 Å, order 0.27"], "charge_on_the_first_reactants_atoms_e": -0.07, "spin_on_them": 0.16}]}], "run_times": ["search over shapes, conformers and spins, with the learned potential OrbMol-v2, 4 runs (4 to 6 atoms): 13 to 29 s each on 4 vCPUs (AMD EPYC).", "ωB97X-D3(BJ) relaxations and vibrations, and single points in four functionals, in PySCF, 2 runs (5 to 6 atoms): 2,791 to 3,253 s each on 16 vCPUs (AMD EPYC).", "ωB97X-D3(BJ) relaxations and vibrations, and single points in four functionals, in PySCF, 2 runs (4 to 5 atoms): 17 to 24 s each on 4 vCPUs (AMD EPYC).", "search for a reaction's path, with the learned potential OrbMol-v2 (10 atoms): 230 s on 16 vCPUs (AMD EPYC).", "ωB97X-D3(BJ) single points along a path, and a saddle search from its top, in PySCF (10 atoms): 3,414 s on 8 vCPUs (Intel Xeon).", "ωB97X-D3(BJ) relaxation of a complex, its vibrations, and single points in four functionals, in PySCF, 2 runs (10 atoms): 1,460 to 1,669 s each on 8 vCPUs (AMD EPYC, Intel Xeon).", "CCSD(T) in a triple-zeta basis, and MP2 in that and a quadruple-zeta one, in PySCF, 2 runs (5 to 6 atoms): 455 to 1,675 s each on 8 vCPUs (AMD EPYC, Intel Xeon).", "CCSD(T) in a triple-zeta basis, and MP2 in that and a quadruple-zeta one, in PySCF, 2 runs (4 to 5 atoms): 11 to 18 s each on 4 vCPUs (AMD EPYC)."]}